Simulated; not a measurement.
{"formula": "BaMn2C2", "space_group": "I4/mmm", "property": "magnetic ground state among collinear orders", "method": {"name": "r²SCAN", "program": "dft", "known_error": "On metals of V to Ni other than oxides and halides in our tests, it told rightly whether a magnet has a net moment or is an antiferromagnet in 82 of 96, made strong magnets' net moments 14% too large on average, and gave moments to 13 of 22 that have no magnetic order. Its competing phases and elements may have used any of our builds. Put on one zero, their energies agreed within 0.13 meV per atom in nine of ten, but about one magnetic run in fifty ended in another state."}, "notes": ["The moments are spins alone, and a site's is that within a sphere whose radius is about 0.4 of its atom's shortest bond.", "Plain r²SCAN's moments in the antiferromagnetic metals that we tested were about right where the measured ones are large, but 1 to 2 μB too high where those are about 2 μB or less. Plain r²SCAN also gives moments, small or large, to many metals that have no magnetic order."], "caution": "Some of these results are doubtful; see the notes after them.", "structure": {"cell": {"a": 3.693, "c": 11.207}, "sites": [["Ba", "2a", 0, 0, 0], ["Mn", "4d", 0, 0.5, 0.25], ["C", "4e", 0, 0, 0.3189]], "relaxed_in": "r²SCAN", "starting_structure": "a guess, made by putting other elements into a structure that a learned potential had relaxed, and scaling its cell"}, "values": {"magnetic_order": "antiferromagnetic", "kind_of_order_is_decided_in_this_method": true, "net_moment_μB_per_formula_unit": 0.0, "site_moments_μB": {"Mn": [2.49, -2.49]}, "list_of_orders": [{"order": "the ground state's order (spins opposed in all of the Mn–Mn pairs at 2.61 Å and all at 5.60 Å)", "energy_meV_per_magnetic_atom": -137}, {"order": "spins opposed in all of the Mn–Mn pairs at 2.61 Å and none at 5.60 Å", "energy_meV_per_magnetic_atom": -122}, {"order": "parallel spins (1.7 μB on Mn)", "energy_meV_per_magnetic_atom": 0}, {"order": "spins opposed in none of the Mn–Mn pairs at 2.61 Å and all at 5.60 Å (1.6 μB on Mn)", "energy_meV_per_magnetic_atom": 3.5}]}, "ground_state": {"method": "r²SCAN", "program": "dft", "energy_above_hull_meV_per_atom": 43}, "notes_on_the_results": {"notes": ["By their coarse meshes of k-points, the list's energies can be several meV off.", "Spins are opposed in all of the Mn–Mn pairs at 2.61 Å and in none at 3.69 Å. The spins form alternating (101) layers, 1.8 Å apart.", "This is the lowest state found from 23 collinear starts. The list's distances and energies, per Mn, are from rougher runs with fewer k-points, on one structure close to the final one. With the two compared states relaxed and with the full k-points, this state lies 13.4 meV per Mn below parallel spins. The list leaves out further states, from +178 up."]}}